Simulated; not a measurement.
{"property": "how strain changes a point defect's energies", "host": "zinc-blende BN", "formula": "BN", "defect": "a vacancy of B paired with an interstitial H", "symbol": "v_B–H_i", "method": "Plane-wave PAW DFT, in a supercell of 256 sites with one k-point away from Γ, Gaussian smearing of 0.01 eV and no symmetry, at 0 K and without vibrations, dispersion or spin–orbit coupling. Each charge starts from its own lowest site, structure and spin, which a search of many sites, rebonded shapes and random moves had found in r²SCAN and HSE06, without strain and with an older build. HSE06 relaxed the atoms to 0.005 eV/Å without strain, and to 0.01 at each strain of the series. DD-r²SCAN and r²SCAN each moved the atoms again, without strain. Each method has its own lattice and elastic constants, and its cutoff's middle is 510 eV in HSE06, 570 eV in DD-r²SCAN and 570 eV in r²SCAN. DD-r²SCAN is a dielectric-dependent global hybrid on r²SCAN, whose 22.4% of exact exchange is the inverse of r²SCAN's optical permittivity. G₀W₀ gives only the slope of the host's gap, on r²SCAN's orbitals and lattice and among 6×6×6 k-points. Each relaxed cell was searched for lower electronic states, with an open shell's net spin held. A strained one starts from the unstrained structure and magnetic order, so another form may come lower under strain. Dipoles come from the stress less the perfect supercell's, averaged over the defect's own symmetry. Charged formation energies have Kumagai and Oba's correction, with r²SCAN's static permittivity and its slope in the strain. Their dipoles take the band edge's own slope, in place of the program's estimated offset.", "known_error": "Against measurements, and as a share of their mean size, HSE06 missed the volumes of 12 dopants in Si, Ge, GaAs and diamond by 20% on average, the pressure shifts of 16 levels in Si, Ge, GaAs and InP by 19%, and the traceless dipoles of 6 defects in Si and diamond by 26%, with every clear sign right. Most of those levels' shifts are largely the band's own. No other host was checked, and so no oxide or nitride.", "definitions": "Strain and stress are positive in tension. The conventional cell's a lies along x and its b in the plane of x and y, and tensors are listed as xx, yy, zz, yz, xz and xy. The elastic dipole is minus the formation energy's slope in the strain, with the atoms' chemical potentials fixed. The relaxation volume is that energy's slope in the pressure, where 1 Å³ is 6.24 meV/GPa. It's the crystal's change of volume at a fixed number of sites. An atom's listed neighbours are only its nearest, and may leave out bonds that are over about a tenth longer. So these volumes and the series leave out the new site that a vacancy's atom may take elsewhere, which its formation volume and enthalpy would include. A charged defect's values depend on where its electrons go, and have the Fermi level tied to the valence band's top unless they name the conduction band. Where a strain splits either edge, dipoles and slopes take its mean, while the series takes the highest valence state and the lowest conduction one. Under biaxial strain the crystal is a film on the named plane with a free face, and under uniaxial stress a bar along the named direction with free sides, both by linear elasticity. Slopes are for the printed orientation under each equivalent plane or direction. The series takes at each sign the one that lowers the energy most, as if the defect could turn. Each charge is oriented and turned by itself, so the difference of two charges' printed slopes needn't be a level's.", "notes": ["By the search it can also take the charge +1, at which it wasn't strained.", "At a biaxial strain of -2% in HSE06, the charge -1 may have changed its form, as its spin moved."], "host_crystal": {"space_group": "F-43m", "a_b_c_Å": {"HSE06": [3.596, 3.596, 3.596], "DD-r²SCAN": [3.592, 3.592, 3.592], "r²SCAN": [3.61, 3.61, 3.61]}, "volume_per_atom_Å3": {"HSE06": 5.81, "DD-r²SCAN": 5.79, "r²SCAN": 5.88}, "bulk_modulus_GPa": {"HSE06": 404, "DD-r²SCAN": 411, "r²SCAN": 390}, "elastic_constants_in_HSE06_GPa": {"C11": 841, "C12": 186, "C44": 482}, "band_gap_eV": {"HSE06": 5.8, "DD-r²SCAN": 6.7, "r²SCAN": 5.0}, "gap_under_pressure_meV_per_GPa": {"HSE06": 3.3, "DD-r²SCAN": 3.8, "r²SCAN": 3.3, "G₀W₀": 5.0}, "dipole_to_add_per_unit_charge_for_the_conduction_band_in_HSE06_eV": [1.3, 1.3, 1.3, 0.0, 0.0, 0.0]}, "states": [{"charge": 0, "net_spin_μB": 2, "structure_in_HSE06": {"point_group_within_0.04_Å": "3m", "in_words": "One H has 1 N at 1.02 Å, and lies 0.65 Å from a site of B, which in the perfect crystal has 4 neighbours at a mean 1.56 Å. The largest moments, in μB, are 0.46 on N, 0.46 on N and 0.46 on N.", "nearest_atoms_Å": ["H 0.00 0.00 0.00", "N -0.59 -0.59 -0.59", "N 1.36 1.36 -0.59", "N 1.36 -0.58 1.36", "N -0.59 1.36 1.36"]}, "Bader_charges_and_volumes_in_HSE06": "H +0.45 e and 1.6 Å³; the perfect host's B +2.24 e and 1.5 Å³; the perfect host's N -2.24 e and 10.1 Å³", "elastic_dipole_eV": {"HSE06": [5.6, 5.6, 5.6, 1.7, 1.7, 1.7], "DD-r²SCAN": [5.7, 5.7, 5.7, 1.8, 1.8, 1.8], "r²SCAN": [5.5, 5.5, 5.5, 1.3, 1.3, 1.3]}, "relaxation_volume_Å3": {"HSE06": 2.2, "DD-r²SCAN": 2.2, "r²SCAN": 2.3}, "slopes_of_the_formation_energy": {"meV_per_%_of_biaxial_strain": {"(0 0 1), (0 1 0), (1 0 0)": {"HSE06": -88, "DD-r²SCAN": -89, "r²SCAN": -87}}, "meV_per_%_of_strain_under_uniaxial_stress": {"[1 1 0], [0 1 1], [1 0 1]": {"HSE06": -61, "DD-r²SCAN": -63, "r²SCAN": -57}, "[1 -1 0], [1 0 -1], [0 1 -1]": {"HSE06": -28, "DD-r²SCAN": -27, "r²SCAN": -30}}}}, {"charge": -1, "net_spin_μB": 1, "structure_in_HSE06": {"point_group_within_0.04_Å": "m", "in_words": "One H has 1 N at 1.04 Å, and lies 0.63 Å from a site of B, which in the perfect crystal has 4 neighbours at a mean 1.56 Å. The largest moments, in μB, are 0.55 on N.", "nearest_atoms_Å": ["H 0.00 0.00 0.00", "N -0.57 0.66 0.57", "N 1.39 0.70 -1.39"]}, "Bader_charges_and_volumes_in_HSE06": "H +0.49 e and 1.4 Å³", "elastic_dipole_eV": {"HSE06": [7.1, 3.4, 7.1, 0.9, 2.5, -0.9], "DD-r²SCAN": [7.3, 4.0, 7.3, 0.9, 2.7, -0.9], "r²SCAN": [7.0, 3.0, 7.0, 0.8, 2.5, -0.8]}, "relaxation_volume_Å3": {"HSE06": 2.3, "DD-r²SCAN": 2.4, "r²SCAN": 2.3}, "relaxation_volume_with_the_Fermi_level_at_the_conduction_band_Å3": {"HSE06": 1.8, "DD-r²SCAN": 1.8, "r²SCAN": 1.8}, "slopes_of_the_formation_energy": {"meV_per_%_of_biaxial_strain": {"(0 0 1), (1 0 0)": {"HSE06": -74, "DD-r²SCAN": -81, "r²SCAN": -70}, "(0 1 0)": {"HSE06": -127, "DD-r²SCAN": -129, "r²SCAN": -127}}, "meV_per_%_of_strain_under_uniaxial_stress": {"[1 1 0], [0 1 -1]": {"HSE06": -28, "DD-r²SCAN": -32, "r²SCAN": -27}, "[1 -1 0], [0 1 1]": {"HSE06": -47, "DD-r²SCAN": -50, "r²SCAN": -43}, "[1 0 -1]": {"HSE06": -40, "DD-r²SCAN": -38, "r²SCAN": -39}, "[1 0 1]": {"HSE06": -89, "DD-r²SCAN": -92, "r²SCAN": -89}}}}, {"charge": -2, "net_spin_μB": 0, "structure_in_HSE06": {"point_group_within_0.04_Å": "3m", "in_words": "One H has 1 N at 1.05 Å, and lies 0.60 Å from a site of B, which in the perfect crystal has 4 neighbours at a mean 1.56 Å.", "nearest_atoms_Å": ["H 0.00 0.00 0.00", "N -0.61 0.61 0.61"]}, "Bader_charges_and_volumes_in_HSE06": "H +0.52 e and 1.3 Å³", "elastic_dipole_eV": {"HSE06": [7.3, 7.3, 7.3, -2.0, 2.0, 2.0], "DD-r²SCAN": [7.6, 7.6, 7.6, -2.1, 2.1, 2.1], "r²SCAN": [7.2, 7.2, 7.2, -2.1, 2.1, 2.1]}, "relaxation_volume_Å3": {"HSE06": 2.9, "DD-r²SCAN": 3.0, "r²SCAN": 2.9}, "relaxation_volume_with_the_Fermi_level_at_the_conduction_band_Å3": {"HSE06": 1.8, "DD-r²SCAN": 1.8, "r²SCAN": 1.9}, "slopes_of_the_formation_energy": {"meV_per_%_of_biaxial_strain": {"(0 0 1), (0 1 0), (1 0 0)": {"HSE06": -114, "DD-r²SCAN": -119, "r²SCAN": -113}}, "meV_per_%_of_strain_under_uniaxial_stress": {"[1 1 0], [0 1 -1], [1 0 1]": {"HSE06": -78, "DD-r²SCAN": -81, "r²SCAN": -77}, "[1 -1 0], [1 0 -1], [0 1 1]": {"HSE06": -38, "DD-r²SCAN": -40, "r²SCAN": -36}}}}], "levels": [{"transition": "(0/-1)", "above_the_valence_band_eV": {"HSE06": 1.88, "DD-r²SCAN": 2.24, "r²SCAN": 1.39}, "growth_of_its_distance_from_the_valence_band_meV_per_GPa": {"HSE06": 1, "DD-r²SCAN": 1, "r²SCAN": 0}, "growth_of_its_distance_from_the_conduction_band_meV_per_GPa": {"HSE06": 3, "DD-r²SCAN": 2, "r²SCAN": 3}}, {"transition": "(-1/-2)", "above_the_valence_band_eV": {"HSE06": 2.55, "DD-r²SCAN": 2.95, "r²SCAN": 2.08}, "growth_of_its_distance_from_the_valence_band_meV_per_GPa": {"HSE06": 4, "DD-r²SCAN": 3, "r²SCAN": 4}, "growth_of_its_distance_from_the_conduction_band_meV_per_GPa": {"HSE06": 0, "DD-r²SCAN": 0, "r²SCAN": -1}}], "agreement_of_the_methods": "Each of the defect's volumes and slopes has 3 methods. Of the 17 that aren't close to zero, they agree on every sign, and their range is a median 4% of the largest size. They agree on the order of the charges' volumes.", "series_in_HSE06": {"hydrostatic_pressure": {"volume_change_%": [-1.5, 0.0, 1.5], "pressure_GPa": [6.24, 0.0, -5.89], "band_gap_eV": [5.824, 5.805, 5.784], "charge_0": {"change_in_formation_energy_meV": [81, 0, -88], "mean_distance_from_H_to_its_1_nearest_N_Å": [1.017, 1.018, 1.019]}, "charge_-1": {"change_in_formation_energy_meV": [85, 0, -93], "mean_distance_from_H_to_its_1_nearest_N_Å": [1.037, 1.037, 1.037]}, "charge_-2": {"change_in_formation_energy_meV": [107, 0, -116], "mean_distance_from_H_to_its_1_nearest_N_Å": [1.051, 1.05, 1.049]}, "(0/-1)_above_the_valence_band_eV": [1.889, 1.885, 1.88], "(-1/-2)_above_the_valence_band_eV": [2.573, 2.55, 2.528]}, "biaxial_strain_on_(0 0 1)_unless_another_is_named": {"strain_%": [-2.0, -1.0, 0.0, 1.0, 2.0], "stress_GPa": [-20.32, -9.8, 0.0, 9.12, 17.6], "volume_change_per_unit_strain": 1.56, "band_gap_eV": [5.566, 5.687, 5.805, 5.522, 5.257], "rise_of_the_valence_top_beyond_its_mean_slope_meV": [110, 52, 0, 95, 186], "what_spin–orbit_coupling_would_add_to_that_rise_meV": [-1, -1, 0, -8, -7], "charge_0": {"change_in_formation_energy_meV": [122, 75, 0, -100, -221], "mean_distance_from_H_to_its_1_nearest_N_Å": [1.017, 1.017, 1.018, 1.019, 1.019]}, "charge_-1": {"plane": ["(0 0 1)", "(0 0 1)", null, "(0 1 0)", "(0 1 0)"], "change_in_formation_energy_meV": [-52, 2, 0, -232, -474], "mean_distance_from_H_to_its_1_nearest_N_Å": [1.041, 1.038, 1.037, 1.037, 1.036]}, "charge_-2": {"change_in_formation_energy_meV": [-25, 3, 0, -316, -640], "mean_distance_from_H_to_its_1_nearest_N_Å": [1.052, 1.051, 1.05, 1.049, 1.048]}, "(0/-1)_above_the_valence_band_eV": [1.711, 1.812, 1.885, 1.753, 1.632], "(-1/-2)_above_the_valence_band_eV": [2.577, 2.551, 2.55, 2.466, 2.384]}, "uniaxial_stress_along_[1 1 0]_unless_another_is_named": {"strain_%": [-1.0, 0.0, 1.0], "stress_GPa": [-9.84, 0.0, 9.25], "volume_change_per_unit_strain": 0.79, "band_gap_eV": [5.718, 5.805, 5.655], "rise_of_the_valence_top_beyond_its_mean_slope_meV": [53, 0, 47], "what_spin–orbit_coupling_would_add_to_that_rise_meV": [-7, 0, -7], "charge_0": {"direction": ["[1 -1 0]", null, "[1 1 0]"], "change_in_formation_energy_meV": [19, 0, -65], "mean_distance_from_H_to_its_1_nearest_N_Å": [1.018, 1.018, 1.019]}, "charge_-1": {"direction": ["[1 1 0]", null, "[1 0 1]"], "change_in_formation_energy_meV": [-40, 0, -140], "mean_distance_from_H_to_its_1_nearest_N_Å": [1.037, 1.037, 1.036]}, "charge_-2": {"direction": ["[1 -1 0]", null, "[1 1 0]"], "change_in_formation_energy_meV": [-74, 0, -178], "mean_distance_from_H_to_its_1_nearest_N_Å": [1.051, 1.05, 1.049]}, "(0/-1)_above_the_valence_band_eV": [1.826, 1.885, 1.81], "(-1/-2)_above_the_valence_band_eV": [2.516, 2.55, 2.512]}}, "run_times": ["HSE06 relaxation and search for lower states of the perfect supercell, in the DFT code (256 atoms): 29 s on one H200.", "HSE06 relaxation and search for lower states, in the DFT code, 3 runs (256 atoms): 30 to 36 s each on one H200.", "HSE06 relaxations and searches for lower states under strain of the perfect supercell, in the DFT code, 2 runs (256 atoms): 44 to 54 s each on one H100.", "HSE06 relaxations and searches for lower states under strain of the perfect supercell, in the DFT code, 4 runs (256 atoms): 42 to 103 s each on one H200.", "HSE06 relaxations and searches for lower states under strain, in the DFT code (256 atoms): 190 s on one H100.", "HSE06 relaxations and searches for lower states under strain, in the DFT code, 2 runs (256 atoms): 153 to 218 s each on one H200.", "DD-r²SCAN relaxation and search for lower states of the perfect supercell, in the DFT code (256 atoms): 29 s on one H200.", "DD-r²SCAN relaxation and search for lower states, in the DFT code, 3 runs (256 atoms): 39 to 43 s each on one H200.", "r²SCAN relaxation and search for lower states of the perfect supercell, in the DFT code (256 atoms): 100 s on 8 vCPUs (AMD EPYC).", "r²SCAN relaxation and search for lower states, in the DFT code, 3 runs (256 atoms): 156 to 336 s each on 8 vCPUs (AMD EPYC)."]}